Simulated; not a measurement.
{"property": "energy of slip along a plane", "host": "AlAs", "host_structure": "zinc-blende", "slip": "slip by 1/6[1 1 -2] on (1 1 1), in the glide set", "condition": "−2% of biaxial strain", "series": ["The slip by 1/6[1 1 -2] on (1 1 1), in the glide set in zinc-blende AlAs, by biaxial strain"], "definition": "It's the generalised stacking-fault energy: the excess over the perfect crystal, for each unit of area, as the crystal above a plane slips on that below. Its highest value is the unstable fault energy, and isn't a dislocation's Peierls barrier. On the straight path the atoms and the cell relax only along the normal. No atom relaxes along the vector, and the plane keeps its smallest cell, so a lower route may exist. The strain lies in the fault's plane, and the crystal is free along the normal.", "method": "r²SCAN, with plane waves and PAW, in a leaning periodic cell of 14 atoms with no vacuum, and one slip plane in its 23 Å. The learned potential PET-MAD mapped 99 shifts, up to 0.8 Å to either side of the straight path, in the unstrained neutral crystal. It found no route over 4% lower, and r²SCAN's top fell by under 2% when it was shaken and freed sideways. The plane waves faded out smoothly about a cutoff of 390 eV, with Gaussian smearing of 0.05 eV, and energies are taken to zero width. It was relaxed on 7×7×1 (generalised) k-points, and its energy is on 12×12×1 (generalised). The DFT code's search for lower electronic states ran on each final structure, and included magnetic ones. HSE06, PBEsol and LDA repeated the highest points and the end as single points on r²SCAN's structures, at 300, 300 and 300 eV. The structures were scaled by 0.999 for PBEsol and 0.991 for LDA, which brings the pure host to that functional's own volume. HSE06 took the coarser mesh, and its energies add r²SCAN's change from that to the finer one. There is no spin–orbit coupling, and no vibration or temperature. Neighbours are listed out to 3.00 Å, or to 1.22 times the nearest one's distance if that is more.", "known_errors": "The energy of slip hasn't been checked against measurements. Cells half as long again moved six curves' tops by 0.3% on average. A search on a wider grid, with about four times the points, found no lower unbroken path for any of 20 curves drawn at random. The effect of strain or of carriers hasn't been checked against measurements.", "geometry_r2SCAN": {"vector_in_the_printed_cells_ang": [1.968, 1.136, 0.0], "its_length_ang": 2.272, "gap_between_the_atomic_planes_ang": 0.857}, "straight_path": {"highest_energy_mJ_per_m2": {"r2SCAN": 1450, "HSE06": 1460, "PBEsol": 1385, "LDA": 1429}, "agreement": "The methods agree on the sign. They span 75, or 5% of their mean size.", "its_share_of_the_vector": 0.5, "steepest_slope_r2SCAN_GPa": 20.79, "curve_r2SCAN": {"share_of_the_vector": [0.1, 0.2, 0.3, 0.4, 0.5, 0.6, 0.7, 0.8, 0.9, 1.0], "energy_mJ_per_m2": [230, 683, 1097, 1362, 1450, 1363, 1102, 692, 245, 16.9], "restoring_stress_GPa": [17.55, 20.42, 15.31, 7.81, 0.02, -7.73, -15.15, -20.17, -17.35, 0.0], "expansion_along_the_normal_ang": [0.04, 0.11, 0.18, 0.22, 0.24, 0.23, 0.18, 0.11, 0.06, 0.02], "gap_on_the_mesh_eV": [1.45, 0.79, 0.36, 0.16, 0.12, 0.18, 0.38, 0.78, 1.38, 1.76], "shortest_distance_across_the_plane_ang": ["As–Al 2.35", "As–Al 2.31", "As–Al 2.29", "As–Al 2.29", "As–Al 2.29", "As–Al 2.29", "As–Al 2.29", "As–Al 2.31", "As–Al 2.35", "As–Al 2.43"]}, "at_the_highest_point_r2SCAN": {"on_the_coarser_mesh_mJ_per_m2": 1461, "nearest_inequivalent_atoms": [{"element": "As", "height_ang": -3.86, "neighbours_ang": "3 Al at 2.429, 1 Al at 2.448", "bader_charge_e": -2.12}, {"element": "Al", "height_ang": -3.0, "neighbours_ang": "1 As at 2.419, 3 As at 2.429", "bader_charge_e": 2.14}, {"element": "As", "height_ang": -0.58, "neighbours_ang": "2 Al at 2.286, 1 Al at 2.419", "bader_charge_e": -2.08}, {"element": "Al", "height_ang": 0.58, "neighbours_ang": "2 As at 2.286, 1 As at 2.429", "bader_charge_e": 2.08}, {"element": "As", "height_ang": 3.01, "neighbours_ang": "4 Al at 2.428", "bader_charge_e": -2.15}, {"element": "Al", "height_ang": 3.87, "neighbours_ang": "3 As at 2.428, 1 As at 2.447", "bader_charge_e": 2.13}], "cell_ang": [[3.935, 0.0, 0.0], [1.968, 3.408, 0.0], [-0.984, 1.704, 23.421]], "atoms_ang": ["Al 1.968 1.136 0.378", "As 1.968 1.136 2.825", "Al 3.935 2.272 3.689", "As 3.935 2.272 6.137", "Al 1.968 3.408 6.997", "As 1.968 3.408 9.415", "Al 2.951 1.704 10.579", "As 2.951 1.704 13.008", "Al 0.984 2.840 13.864", "As 0.984 2.840 16.311", "Al 2.951 3.976 17.176", "As 2.951 3.976 19.623", "Al 2.951 1.704 20.487", "As 2.951 1.704 22.934"]}}, "energy_at_the_straight_path's_end_mJ_per_m2": {"r2SCAN": 16.9, "HSE06": 14.2, "PBEsol": 8.8, "LDA": 9.2}, "perfect_crystal_r2SCAN": {"space_group": "F-43m (216)", "unstrained_cell_to_which_the_indices_refer": {"a_ang": 5.679, "b_ang": 5.679, "c_ang": 5.679, "alpha": 90.0, "beta": 90.0, "gamma": 90.0}, "bulk_modulus_at_fixed_shape_and_sites_GPa": 76, "unstrained_gap_eV": 1.81, "stress_xx_yy_zz_GPa_tension_positive": [-3.7, -3.7, 0.0], "atoms": [{"element": "Al", "neighbours_ang": "3 As at 2.428, 1 As at 2.454", "bader_charge_e": 2.13}, {"element": "As", "neighbours_ang": "3 Al at 2.428, 1 Al at 2.454", "bader_charge_e": -2.13}]}, "run_times": ["r²SCAN relaxation of the perfect crystal, in the DFT code (2 atoms): 7 s on 8 vCPUs (AMD EPYC).", "a search of paths of slip on the learned potential PET-MAD (8 atoms): 23 s on 16 vCPUs (AMD EPYC).", "r²SCAN single points of the perfect crystal, in the DFT code (14 atoms): 69 s on 8 vCPUs (Intel Xeon).", "r²SCAN relaxations and single points along a slip, in the DFT code, 2 runs (14 atoms): 125 to 469 s each on 16 vCPUs (Intel Xeon 6975P-C, Intel Xeon Platinum 8259CL).", "HSE06 single points on r²SCAN's structures, in the DFT code (14 atoms): 125 s on 16 vCPUs (Intel Xeon 6975P-C).", "PBEsol search for the perfect crystal's volume, in the DFT code (2 atoms): 4 s on 8 vCPUs (AMD EPYC).", "PBEsol single points on r²SCAN's structures, in the DFT code (14 atoms): 48 s on 16 vCPUs (AMD EPYC 9755).", "LDA search for the perfect crystal's volume, in the DFT code (2 atoms): 10 s on 8 vCPUs (Intel Xeon).", "LDA single points on r²SCAN's structures, in the DFT code (14 atoms): 37 s on 16 vCPUs (Intel Xeon 6975P-C)."]}